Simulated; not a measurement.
{"property": "ideal shear strength", "host": "Ag3Sn", "host_structure": "D0a", "load": "shear on (0 0 1) along [0 1 0]", "series": ["Ideal strengths of D0a Ag3Sn", "The ideal strength of D0a crystals in shear on (0 0 1) along [0 1 0]"], "definition": "The crystal's (0 0 1) planes, whose normal is z, are sheared evenly towards [0 1 0], which is x, with its atoms and the other five stresses relaxed. The ideal strength is the first peak of the true stress against the engineering strain, along a path that keeps the cell's periodicity and the symmetry that the load leaves. It is an upper bound for a crystal with no defects, and real ones usually fail far below it.", "method": "r²SCAN, PBEsol and RPBE each relaxed the crystal and followed its own path, in VASP 6.6.1 (a patched build), in a cell of 8 atoms with 648 k-points and Methfessel–Paxton smearing of 0.2 eV. All values are from plane waves to 600 eV and the PAW datasets Ag_sv_GW and Sn_d_GW. Stresses were corrected for the basis's Pulay stress. An optimiser of ours relaxed whatever the load's symmetry leaves free, until what was left should change the stress by about 1% or 0.02 GPa, though a point, even the peak, can be some 6% high where the crystal is about to give way. The highest point was then nudged, within that symmetry, and relaxed again more tightly. A fall of under 2% or 0.12 GPa isn't counted as a peak. The peak is the highest calculated point, so its strain can be off by half a step, and its stress can be about 2% low. The runs had no spin. r²SCAN's path was tested near its highest stress, and further back if it was unstable there. The test took the phonons by finite displacements (Phonopy), at the 2 wavevectors of a supercell of 16 atoms with 128 k-points, and long waves in every direction from the elastic constants under that stress. It misses instabilities at other wavevectors, and any that has healed by that strain. Wavevectors are in the conventional cell's reciprocal vectors. There is no spin–orbit coupling, zero-point motion or temperature.", "known_errors": "On the cases calculated so far, the main method missed its check against published measurements, most of them taken from abstracts or at second hand: a crystal's lowest limit in shear differed from the stress at an indenter's first pop-in by 38% (1.9 GPa) at the median of 22 crystals, and was the higher in 12, and the order was right in 83% of the pairs whose measurements differ by over 30%. In a sample of cases, a finer k-mesh with less smearing moved most peaks by under 1%, but several metals' by up to 7%. Where a curve pauses, the mesh can also decide whether that pause counts as the first peak, and so change the value severalfold. Single points in a second code, our DFT code, on the same structures gave most peak stresses within 2%, and all over 1 GPa within 6%. A metal's first slope is less certain than its peak. ", "peak_stress_GPa": {"r2SCAN": 2.47, "PBEsol": 2.78, "RPBE": 1.86}, "agreement": "The methods span 0.92 GPa, or 39% of their mean size.", "strain_at_the_peak_percent": {"r2SCAN": 12.2, "PBEsol": 12.0, "RPBE": 11.5}, "how_the_path_ends": {"r2SCAN, PBEsol and RPBE": "The stress passes through a smooth peak."}, "earlier_instability": "In r²SCAN no tested phonon or long wave is clearly unstable at a strain of 10.5%, where the stress is 97% of its highest.", "peak_stress_over_modulus_under_this_load_r2SCAN": 0.081, "unstrained_crystal": {"space_group": "Pmmn (59)", "conventional_cell_to_which_the_indices_refer": {"r2SCAN": {"a_ang": 6.041, "b_ang": 4.814, "c_ang": 5.19}, "PBEsol": {"a_ang": 5.95, "b_ang": 4.762, "c_ang": 5.133}, "RPBE": {"a_ang": 6.18, "b_ang": 4.938, "c_ang": 5.313}}, "modulus_under_this_load_from_the_elastic_constants_r2SCAN_GPa": 31, "the_same_from_a_parabola_through_the_path's_first_three_points_r2SCAN_GPa": 31, "structure_r2SCAN": {"cell_ang": [[4.814, 0.0, 0.0], [0.0, -6.041, 0.0], [0.0, 0.0, -5.19]], "atoms_ang": ["Ag 2.407 0.000 -3.499", "Ag 0.000 -3.020 -1.691", "Ag 0.000 -1.514 -4.342", "Ag 0.000 -4.527 -4.342", "Ag 2.407 -1.506 -0.848", "Ag 2.407 -4.534 -0.848", "Sn 0.000 0.000 -1.718", "Sn 2.407 -3.020 -3.472"]}}, "path_r2SCAN": {"columns": ["strain_percent", "stress_GPa", "energy_meV_per_atom", "volume_change_percent", "strain_along_z_percent", "the_Ag–Sn_bond_that_stretches_most_ang"], "rows": ["0.0 | 0.0 | 0.0 | 0.0 | 0.0 | 2.994", "1.4 | 0.43 | 0.4 | 0.0 | 0.0 | 3.016", "3.5 | 1.05 | 2.2 | 0.1 | 0.0 | 3.058", "7.0 | 1.89 | 8.3 | 0.3 | -0.2 | 3.141", "8.8 | 2.19 | 12.6 | 0.4 | -0.3 | 3.191", "10.5 | 2.4 | 17.3 | 0.5 | -0.5 | 3.243", "12.2 | 2.47 | 22.2 | 0.7 | -0.7 | 3.307", "13.1 | 2.41 | 24.7 | 0.7 | -1.0 | 3.345", "14.0 | 2.24 | 27.1 | 0.8 | -1.5 | 3.393"]}, "tests_of_stability_r2SCAN": {"columns": ["strain_percent", "lowest_phonon", "stiffness_of_the_softest_long_wave_GPa"], "rows": ["10.5 | 1.56 THz at Γ | 4.8"]}, "path_PBEsol_strain_percent_and_stress_GPa": "0.0 0.0; 1.4 0.48; 3.5 1.15; 7.0 2.08; 8.8 2.43; 10.5 2.65; 12.0 2.78; 13.0 2.74; 14.0 2.6; 17.5 -0.7", "path_RPBE_strain_percent_and_stress_GPa": "0.0 0.0; 1.4 0.34; 3.5 0.81; 7.0 1.46; 8.8 1.7; 10.5 1.85; 11.5 1.86; 12.2 1.86; 12.7 1.83; 13.1 1.78; 14.0 1.64", "at_the_highest_stress_r2SCAN": {"space_group": "P2_1/m (11)", "stresses_xx_yy_zz_yz_xz_xy_GPa_tension_positive": [-0.01, 0.0, -0.01, 0.0, 2.47, 0.0], "bonds_in_the_cell_with_their_lengths_unstrained_and_here_ang": ["2 Ag–Sn: 2.99 to 3.31", "2 Ag–Ag: 2.94 to 3.22", "4 Ag–Sn: 2.97 to 3.04", "4 Ag–Ag: 2.97 to 3.02", "4 Ag–Ag: 2.95 to 2.95", "4 Ag–Ag: 3.05 to 3.05", "2 Ag–Ag: 3.01 to 3.01", "5 more sets", "4 Ag–Sn: 2.97 to 2.90", "2 Ag–Ag: 2.94 to 2.87", "2 Ag–Sn: 2.99 to 2.88"], "structure": {"cell_ang": [[4.896, 0.0, 0.0], [0.0, -6.025, 0.0], [-0.636, 0.0, -5.151]], "atoms_ang": ["Ag 1.986 0.000 -3.534", "Ag -0.174 -3.012 -1.618", "Ag -0.527 -1.509 -4.245", "Ag -0.527 -4.516 -4.245", "Ag 2.339 -1.503 -0.906", "Ag 2.339 -4.522 -0.906", "Sn -0.193 0.000 -1.647", "Sn 2.005 -3.012 -3.504"]}}, "run_times": ["r²SCAN relaxation of the crystal, in VASP (8 atoms): 1,556 s on 32 vCPUs (AMD EPYC).", "r²SCAN relaxations along the path, in VASP, 5 runs (8 atoms): 1,388 to 3,685 s each on 32 vCPUs (AMD EPYC).", "r²SCAN phonons and stiffness of the unstrained crystal, in VASP (32 atoms): 25,484 s on 32 vCPUs (AMD EPYC).", "r²SCAN phonons and stiffness of the strained crystal, in VASP (16 atoms): 13,871 s on 32 vCPUs (AMD EPYC).", "PBEsol relaxation of the crystal, in VASP (8 atoms): 314 s on 32 vCPUs (AMD EPYC).", "PBEsol relaxations along the path, in VASP, 3 runs (8 atoms): 935 to 2,114 s each on 32 vCPUs (AMD EPYC, Intel Xeon).", "RPBE relaxation of the crystal, in VASP (8 atoms): 453 s on 32 vCPUs (AMD EPYC).", "RPBE relaxations along the path, in VASP, 4 runs (8 atoms): 408 to 1,681 s each on 32 vCPUs (AMD EPYC, Intel Xeon)."]}